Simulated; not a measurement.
{"material": "amorphous Si₉₁Ti₉ oxynitride with 18% N", "family": "silicate, aluminate and oxynitride glasses", "design": {"Al": 0, "Mg": 0, "Sr": 0, "La": 0, "Y": 0, "Sc": 0, "Ta": 0, "Ti": 9, "nitrogen": 18}, "nominal_atomic_percent": {"Si": 32.1, "Ti": 3.17, "O": 53.07, "N": 11.65}, "method": "One small cell of this glass, which a learned potential quenched from the melt. r²SCAN in the DFT code relaxed the atoms without spin, in a cell whose volume the potential had set, and HSE06 was run on the result. A gap lies between a cell's highest filled and lowest empty levels at Γ, so tail and defect states count. The formation energy is from the elements' crystals and O₂ and N₂ molecules, with no correction. The quench is many orders of magnitude faster than any real melt's, and the glass has no hydrogen or pores, so a deposited film may be denser or lighter. This composition may crystallise, unmix or lose nitrogen when it is really melted.", "check_against_measurements": "None of these values has been checked against measurements.", "atoms_in_the_cell": {"N": 10, "O": 43, "Si": 26, "Ti": 3}, "shows_crystalline_order": false, "formation_energy_ev_per_atom": -2.51, "r2scan_gap_ev": 2.952, "hse06_gap_ev": 4.098, "relaxation": {"converged": true, "steps": 6, "energy_change_ev": -0.105, "largest_force_left_ev_per_angstrom": 0.038}, "structure_from_the_learned_potential": {"cubic_cell_side_angstrom": 10.478, "positions_angstrom": {"N": [[7.579, 10.439, 3.702], [6.845, 9.098, 6.162], [7.711, 0.365, 0.825], [10.166, 4.387, 1.929], [0.89, 6.954, 1.775], [0.481, 3.401, 9.632], [5.846, 6.631, 5.163], [7.704, 8.213, 9.934], [8.623, 3.115, 10.426], [7.423, 0.358, 8.491]], "O": [[0.256, 7.483, 9.061], [10.082, 0.562, 3.745], [1.309, 1.724, 5.18], [3.345, 7.771, 5.205], [5.243, 7.211, 0.125], [5.721, 0.891, 5.265], [9.111, 8.908, 7.712], [2.043, 1.225, 10.327], [3.597, 10.289, 6.255], [2.466, 4.774, 2.497], [4.975, 4.419, 3.857], [9.095, 5.399, 9.002], [7.442, 5.98, 1.044], [6.876, 4.16, 5.885], [9.29, 8.884, 2.1], [1.994, 0.795, 2.678], [6.794, 8.513, 1.885], [0.723, 5.746, 4.146], [0.971, 9.624, 0.936], [4.708, 4.302, 1.267], [3.662, 2.461, 5.815], [1.923, 8.655, 7.263], [5.547, 10.194, 9.878], [8.764, 3.151, 7.589], [2.747, 6.598, 8.71], [7.54, 5.137, 3.595], [8.815, 0.414, 6.104], [4.928, 1.51, 7.77], [0.014, 1.7, 1.319], [0.808, 6.438, 6.739], [5.22, 9.006, 3.98], [3.346, 3.233, 9.704], [7.742, 6.743, 7.223], [4.311, 6.651, 2.9], [1.635, 4.151, 6.055], [1.588, 9.627, 4.74], [5.952, 2.345, 10.103], [8.574, 2.513, 4.843], [5.254, 4.844, 9.201], [7.25, 2.921, 2.031], [1.922, 2.124, 7.752], [9.516, 4.762, 5.773], [5.269, 7.436, 7.683]], "Si": [[8.744, 0.921, 4.573], [6.468, 7.451, 6.555], [1.925, 2.528, 9.323], [7.867, 9.723, 2.174], [4.48, 1.154, 6.239], [1.17, 0.568, 4.086], [2.608, 9.06, 5.875], [10.223, 3.184, 0.716], [0.545, 5.288, 5.662], [1.299, 0.721, 1.189], [6.313, 9.926, 4.751], [6.288, 5.052, 4.64], [2.108, 2.641, 6.219], [8.044, 9.933, 7.126], [7.221, 9.844, 9.928], [1.431, 7.276, 7.989], [5.878, 0.999, 8.92], [0.945, 5.491, 2.546], [9.333, 3.823, 8.976], [4.654, 7.496, 4.267], [6.776, 7.41, 0.666], [7.465, 2.089, 0.673], [0.222, 8.365, 1.57], [8.416, 3.624, 6.039], [4.768, 3.721, 10.235], [4.071, 5.03, 2.624]], "Ti": [[8.896, 7.28, 8.628], [4.541, 6.553, 9.059], [8.154, 4.59, 2.004]]}}, "structure_relaxed_by_dft": {"cubic_cell_side_angstrom": 10.478, "positions_angstrom": {"N": [[7.583, 10.437, 3.709], [6.859, 9.092, 6.166], [7.704, 0.374, 0.825], [10.15, 4.408, 1.912], [0.881, 6.961, 1.792], [0.471, 3.376, 9.63], [5.847, 6.629, 5.152], [7.696, 8.212, 9.929], [8.602, 3.144, 10.445], [7.399, 0.348, 8.484]], "O": [[0.271, 7.49, 9.073], [10.088, 0.594, 3.737], [1.325, 1.739, 5.188], [3.339, 7.776, 5.184], [5.237, 7.209, 0.118], [5.744, 0.891, 5.286], [9.103, 8.91, 7.758], [2.059, 1.22, 10.342], [3.604, 10.283, 6.222], [2.464, 4.772, 2.491], [4.973, 4.414, 3.843], [9.107, 5.384, 8.982], [7.431, 5.971, 1.033], [6.879, 4.165, 5.872], [9.282, 8.91, 2.105], [1.983, 0.798, 2.676], [6.785, 8.509, 1.882], [0.742, 5.73, 4.159], [0.96, 9.627, 0.929], [4.708, 4.349, 1.245], [3.687, 2.472, 5.816], [1.926, 8.655, 7.253], [5.542, 10.206, 9.916], [8.742, 3.115, 7.583], [2.759, 6.606, 8.699], [7.552, 5.131, 3.588], [8.842, 0.396, 6.097], [4.902, 1.476, 7.789], [0.017, 1.706, 1.308], [0.792, 6.433, 6.763], [5.218, 9.014, 3.988], [3.334, 3.246, 9.728], [7.773, 6.733, 7.206], [4.299, 6.657, 2.899], [1.656, 4.154, 6.083], [1.577, 9.634, 4.734], [5.949, 2.347, 10.104], [8.561, 2.504, 4.845], [5.254, 4.848, 9.161], [7.207, 2.912, 2.043], [1.947, 2.12, 7.762], [9.526, 4.74, 5.782], [5.299, 7.436, 7.677]], "Si": [[8.752, 0.916, 4.577], [6.503, 7.44, 6.546], [1.923, 2.517, 9.333], [7.855, 9.725, 2.173], [4.484, 1.145, 6.245], [1.18, 0.582, 4.089], [2.603, 9.059, 5.857], [10.207, 3.184, 0.717], [0.558, 5.277, 5.678], [1.29, 0.711, 1.19], [6.315, 9.919, 4.76], [6.283, 5.049, 4.629], [2.132, 2.648, 6.236], [8.055, 9.931, 7.132], [7.217, 9.841, 9.925], [1.441, 7.285, 7.996], [5.857, 0.98, 8.931], [0.936, 5.492, 2.556], [9.317, 3.81, 8.96], [4.652, 7.501, 4.257], [6.766, 7.403, 0.66], [7.446, 2.097, 0.682], [0.218, 8.37, 1.589], [8.416, 3.615, 6.04], [4.765, 3.752, 10.22], [4.066, 5.041, 2.616]], "Ti": [[8.918, 7.267, 8.617], [4.553, 6.569, 9.03], [8.147, 4.588, 1.998]]}}, "run_times": ["a learned potential's quench at 7 K/ps in LAMMPS, 4 melts to a run, 4 runs (397 to 405 atoms): 3,487 to 3,908 s each on 4 vCPUs (AMD EPYC).", "a learned potential's quench of 6 small cells in LAMMPS (82 atoms): 182 s on 4 vCPUs (Intel Xeon).", "r²SCAN relaxation, 6 runs (77 to 82 atoms): 18 to 75 s each on 16 vCPUs (AMD EPYC, Intel Xeon).", "r²SCAN single point, 6 runs (77 to 82 atoms): 5 to 18 s each on 16 vCPUs (AMD EPYC, Intel Xeon).", "HSE06 single point, 6 runs (77 to 82 atoms): 13 to 32 s each on 16 vCPUs (AMD EPYC, Intel Xeon)."]}